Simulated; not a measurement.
{"formula": "Ca2VO4Br", "space_group": "Pbcm", "property": "band gap", "method": {"name": "HSE06, without phonons or spin–orbit coupling, but for the values that name the coupling", "program": "dft"}, "notes": ["Coordinates of k are in the reciprocal axes of the conventional cell."], "structure": {"cell": {"a": 6.253, "b": 7.169, "c": 11.229}, "sites": [["Ca", "4c", 0.1174, 0.25, 0], ["Ca", "4d", 0.3844, 0.5263, 0.25], ["V", "4c", 0.6196, 0.25, 0], ["O", "8e", 0.2165, 0.566, 0.0269], ["O", "8e", 0.4545, 0.2345, 0.6224], ["Br", "4d", 0.0523, 0.8533, 0.25]], "relaxed_in": "r²SCAN", "starting_structure": "a guess, made by putting other elements into another crystal's structure, and relaxing or resizing it with learned potentials"}, "values": {"band_gap_eV": 4.15, "gap_type": "indirect, but nearly direct", "valence_top_at": "Γ", "conduction_bottom_at": "zone-boundary point k = (0.5, 0, 0)", "least_direct_gap_eV": 4.17, "least_direct_gap_at": "zone-boundary point k = (0.5, 0, 0)", "band_gap_with_spin_orbit_eV": 4.12}, "ground_state": {"method": "r²SCAN", "program": "dft", "energy_above_hull_meV_per_atom": 0, "band_gap_eV": 3.21, "magnetic_order": "none"}, "notes_on_the_results": {"notes": ["The gap with spin–orbit coupling is HSE06's, less the 0.03 eV that the coupling takes from the gap in r²SCAN on this structure."], "on_the_method": {"known_error": "In our tests on 35 oxides of early transition metals to which it gave over 4 eV, HSE06's gap was always wider than the measured one, mostly an edge of absorption, by 1.0 eV on average."}}, "run_times": {"this_property": ["HSE06 single point with band energies (32 atoms, 12 k-points, bands at 6 k-points): 43 s on 16 vCPUs (Intel Xeon).", "r²SCAN+SOC single point with band energies (32 atoms, 16 k-points, with a search for the band edges over many further k-points): 57 s on 16 vCPUs (Intel Xeon).", "Together these used 27 vCPU-minutes.", "Of these, the runs added for a study of the band edges with spin–orbit coupling (methods run: r²SCAN+SOC) used 15 vCPU-minutes.", "A calculation may also rest on runs that weren't added for it."]}}